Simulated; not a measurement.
{"material": "Pm-3m Sr₃SnO(100) on P4₂/nmc ZrO₂(001)", "family": "metals on semiconductors and insulators", "design": {"substrate": "ZrO2 P4_2/nmc", "film": "Sr3SnO", "fit": 1}, "method": "One abrupt interface between two stoichiometric slabs in vacuum, at 0 K, with the film strained to the substrate. Indices are on the axes of each space group's standard setting. Each crystal was relaxed beforehand in r²SCAN+rVV10 in VASP. The learned potential PET-MAD ranked its faces and endings, and with D3 chose the arrangement, and but for magnetic metals and some other magnets set the film's thinning and inner displacements and each slab's far face, which DFT holds as they are. r²SCAN+rVV10 in our DFT code (PAW, 480 eV, dipole correction) relaxed up to 6 Å on each side of the interface, and the same atoms of each slab alone, for up to three pairs of endings. The values are those of the pair with the highest work of separation less the cost of its two cuts, which is the potential's less what the bare slabs gain in DFT. Band edges are those of the unstrained bulk crystals in HSE06, plus any spin–orbit shift from r²SCAN in VASP, lined up by the atoms' potentials in each slab's middle, and followed to the interface along any field there.", "check_against_measurements": {"summary": "The barriers were compared with published measurements on 249 pairs, whatever face was measured and with a pair's two barriers related by its measured gap, and were 0.45 eV off for electrons and 0.53 for holes (root mean square), with the largest misses on wide gaps. Their differences between two substrates under one metal beat predicting none, though for electrons only narrowly without the gaps of over 5 eV, but those between two metals on one substrate didn't: they were 0.44 eV off against 0.38, though 70% of those measured at 0.2 eV or more had the right sign. The works were compared with those of 62 pairs, mostly from liquid drops on ceramics or glass and then raised by 28% (the median by which the solid metals' calculated surface energies exceed their liquids' measured surface tensions), and were 0.76 J/m² too high on average, most of all on nitrides, SiC and diamond, and their differences were worse than predicting none (1.04 against 0.54 J/m²). The dipole is unchecked. Where two metals' barriers were calculated to differ by 0.65 eV or more, the measured difference was typically a third of that, so a ranking of metals is the calculation's, and may not hold in real contacts. The 25 electron barriers that were calculated at 0.6 eV or less, with 1.5 eV or more for holes, were 0.5 eV too low on average. About a fifth of the library was added after this comparison: most of its magnets, ordered alloys and semimetals, every crystal of over 24 atoms, and those with Pr, Nd or a noble gas. Eleven electron barriers with those metals, seven of them Cr's, were then 0.77 eV off, or 0.43 without Cr on BN, which was 2.2 eV too low. Three more were stopped unfinished.", "properties": {"electron barrier": {"bar": "missed, with an error in a change of substrate of 0.63 eV, against a bar of 0.40 and 1.31 for predicting no change", "least_change_taken_as_resolved": "0.65 eV"}, "hole barrier": {"bar": "missed, with an error in a change of substrate of 0.80 eV, against a bar of 0.40 and 1.71 for predicting no change", "least_change_taken_as_resolved": "0.8 eV"}}, "failed": {"a barrier's change between two metals on one substrate": "an error of 0.44 eV, against a bar of 0.40 and 0.38 for predicting no change", "work of separation": "an error in a change of 1.04 J/m², against a bar of 0.45 and 0.54 for predicting no change"}}, "known_limit": "Against measurements of liquid metals on crystals with a gap, this method's works of separation did worse than predicting no change. They are those of ideal, clean faces, and can be many times the measured ones, above all on diamond, SiC and nitrides.", "warnings": ["Nothing tests how far the two crystals would react in time, or whether this interface could be grown. Other faces, endings or oxygen contents can give very different values."], "caution": "Some of these results are doubtful; see the notes after them.", "substrate": {"formula": "ZrO2", "space_group": "P4_2/nmc", "lattice_lengths_A": [3.596, 3.596, 5.201], "face": "(001)", "cells_in_the_ending": 1, "outer_planes_before_relaxing": "O, Zr at 1.0 Å, O at 2.1 Å, O at 2.6 Å", "on_the_relaxed_bare_face": "each element's outermost atom lies at a depth of 0.0 Å for O and 0.9 Å for Zr", "hse06_gap_eV": 5.69, "r2scan_rvv10_gap_without_spin_orbit_coupling_eV": 4.58, "spin_orbit_coupling_included": true, "bare_ionisation_energy_eV": 8.9, "bare_electron_affinity_eV": 3.21}, "film": {"formula": "Sr3SnO", "space_group": "Pm-3m", "lattice_lengths_A": [5.131, 5.131, 5.131], "face": "(100)", "cells_in_the_ending": 1, "outer_planes_before_relaxing": "Sr₂O, SrSn at 2.6 Å", "on_the_relaxed_bare_face": "each element's outermost atom lies at a depth of 0.0 Å for Sr, 0.2 Å for O and 2.6 Å for Sn", "note": "The lattice lengths are the unstrained crystal's, and the bare levels the strained film's.", "bare_work_function_eV": 2.98}, "fit": "1 cell of Sr₃SnO(100) on 2 of ZrO₂(001), with [001] along [110], in 25.9 Å² and 57 atoms; the film is strained by −0.9% and −0.9% in the plane and +0.7% along its normal", "values": {"electron_barrier_eV": 0.82, "hole_barrier_eV": 4.87, "work_of_separation_J_per_m2": 1.74, "shortest_distance_across_A": 2.42, "interface_dipole_eV": -1.05}, "standard_errors": {}, "definitions": {"electron_barrier_eV": "The substrate's conduction edge less the Fermi level.", "hole_barrier_eV": "The Fermi level less the substrate's valence edge.", "work_of_separation_J_per_m2": "The energy to part the interface into two relaxed slabs, with the film still strained.", "shortest_distance_across_A": "The shortest distance between an atom of the substrate and one of the film.", "interface_dipole_eV": "How far joining raises the film's levels against the substrate's, from where a common vacuum level puts them."}, "search": ["the learned potential PET-MAD, with D3's dispersion, relaxed 32 placings of 2 pairs of endings, and has a work of separation of 1.93 J/m² for this one", "ZrO₂ ends, before relaxing and in one cell of its face, in O, Zr at 1.0 Å, O at 2.1 Å, O at 2.6 Å", "Sr₃SnO ends, before relaxing and in one cell of its face, in Sr₂O, SrSn at 2.6 Å"], "other_endings": ["in the same DFT with Sr₃SnO ending in SrSn, Sr₂O at 2.6 Å, which ranks 0.88 J/m² behind: electron barrier 1.12 eV, hole barrier 4.57 eV, dipole −0.98 eV and work of separation 0.85 J/m², with a bare work function of 3.35 eV for Sr₃SnO and Sr–O nearest across (its joined cell's furthest atom, of O, moved 0.49 Å)"], "bonding": "shortest distance across 2.42 Å (O–Zr, the film's atom first); contacts within 1.17 times their covalent radii and 0.7 Å of both atoms' shortest: O–Zr 3.9 per nm² at 2.42 Å, Sr–O 15.5 per nm² at 2.48–2.58 Å", "structure": {"cell_A": [[3.596, 3.596, 0.0], [-3.596, 3.596, 0.0], [0.0, 0.0, 46.08]], "symbols": "O Zr O O Zr O O Zr O O Zr O O Zr O O Zr O O Zr O O Zr O O Zr O O Zr O O Zr O O Zr O O Zr O O Zr O Sr Sn Sr Sr O Sr Sn Sr Sr O Sr Sn Sr Sr O", "substrate_atoms": 42, "positions_from_the_learned_potential_A": [[-1.82, 3.6, 6.74], [1.78, 1.8, 7.68], [-0.02, 1.81, 8.62], [-1.81, 3.6, 9.35], [3.58, 3.6, 10.32], [-0.01, 1.8, 11.33], [-1.8, 3.6, 11.93], [1.8, 1.8, 12.94], [-0.0, 1.8, 13.99], [-1.8, 3.6, 14.5], [0.0, 0.0, 15.54], [-0.0, 1.8, 16.59], [-1.8, 3.6, 17.1], [1.8, 1.8, 18.15], [-0.01, 1.84, 19.22], [-1.82, 3.68, 19.8], [-0.01, 0.04, 20.73], [-0.54, 1.82, 21.7], [-2.22, 3.79, 22.64], [1.54, 1.82, 23.77], [-0.5, 1.82, 24.46], [1.78, 3.6, 6.74], [1.78, 5.4, 7.68], [-0.02, 5.4, 8.62], [1.78, 3.6, 9.35], [-0.02, 3.6, 10.32], [-0.01, 5.4, 11.33], [1.8, 3.6, 11.93], [1.8, 5.39, 12.94], [-0.0, 5.39, 13.99], [1.8, 3.6, 14.5], [-0.0, 3.6, 15.54], [-0.0, 5.39, 16.59], [1.8, 3.6, 17.1], [1.8, 5.39, 18.15], [0.01, 5.44, 19.22], [1.77, 3.6, 19.8], [-0.01, 3.6, 20.74], [-0.14, 5.42, 21.76], [1.38, 3.45, 22.64], [1.52, 5.42, 23.18], [-0.07, 5.42, 24.47], [1.52, 1.82, 39.34], [1.52, 5.41, 38.98], [-0.28, 3.62, 36.56], [3.32, 3.62, 36.56], [1.52, 1.82, 36.57], [1.52, 1.82, 33.94], [1.52, 5.42, 33.94], [-0.28, 3.62, 31.35], [3.32, 3.62, 31.35], [1.52, 1.82, 31.35], [1.52, 1.82, 28.82], [1.52, 5.42, 28.67], [-0.28, 3.62, 26.26], [3.31, 3.62, 26.26], [1.51, 1.82, 26.06]], "relaxed_positions_A": [[-1.82, 3.6, 6.74], [1.78, 1.8, 7.68], [-0.02, 1.81, 8.62], [-1.81, 3.6, 9.35], [3.58, 3.6, 10.32], [-0.01, 1.8, 11.33], [-1.8, 3.6, 11.93], [1.8, 1.8, 12.94], [0.0, 1.8, 13.99], [-1.8, 3.6, 14.5], [0.0, 0.0, 15.54], [0.0, 1.8, 16.59], [-1.8, 3.6, 17.1], [1.8, 1.8, 18.15], [-0.01, 1.9, 19.16], [-1.88, 3.65, 19.82], [-0.04, 0.05, 20.87], [-0.47, 1.88, 21.7], [-2.24, 3.79, 22.72], [1.54, 1.91, 23.76], [-0.43, 1.99, 24.44], [1.78, 3.6, 6.74], [1.78, 5.4, 7.68], [-0.02, 5.4, 8.62], [1.78, 3.6, 9.35], [-0.02, 3.6, 10.32], [-0.01, 5.4, 11.33], [1.8, 3.6, 11.93], [1.8, 5.39, 12.94], [0.0, 5.39, 13.99], [1.8, 3.6, 14.5], [0.0, 3.6, 15.54], [0.0, 5.39, 16.59], [1.8, 3.6, 17.1], [1.8, 5.39, 18.15], [0.01, 5.29, 19.14], [1.86, 3.57, 19.72], [0.03, 3.6, 20.67], [-0.03, 5.36, 21.71], [1.6, 3.43, 22.4], [1.55, 5.36, 23.21], [-0.09, 5.5, 24.44], [1.55, 1.82, 39.29], [1.55, 5.41, 38.92], [-0.25, 3.62, 36.5], [3.35, 3.61, 36.51], [1.55, 1.81, 36.52], [1.55, 1.82, 33.88], [1.55, 5.41, 33.88], [-0.25, 3.62, 31.3], [3.35, 3.62, 31.3], [1.55, 1.82, 31.3], [1.55, 1.81, 28.74], [1.55, 5.43, 28.71], [-0.21, 3.69, 26.22], [3.31, 3.69, 26.19], [1.54, 1.78, 26.17]], "largest_force_eV_per_A": 0.065}, "notes_on_the_results": {"warnings": ["Sr₃SnO has few states at its Fermi level, which its faces, strain or doping can therefore move, and it's calculated without spin–orbit coupling."]}, "run_times": ["structure search with the learned potential PET-MAD and D3 (57 atoms): 134 s on 16 vCPUs (AMD EPYC).", "r²SCAN+rVV10 potentials and edges of a bulk crystal in our DFT code (6 atoms): 4 s on 16 vCPUs (AMD EPYC).", "HSE06 band edges of a bulk crystal in our DFT code (6 atoms): 6 s on 16 vCPUs (AMD EPYC).", "r²SCAN+rVV10 relaxation of a slab in our DFT code, 2 runs (42 to 57 atoms): 46 to 523 s each on 16 vCPUs (AMD EPYC, Intel Xeon).", "r²SCAN+rVV10 single point of a slab in our DFT code, 2 runs (42 to 57 atoms): 76 to 289 s each on 16 vCPUs (AMD EPYC, Intel Xeon).", "r²SCAN+rVV10 relaxation of a slab in our DFT code, 3 runs (15 to 57 atoms): 84 to 710 s each on 16 vCPUs (AMD EPYC, Intel Xeon).", "r²SCAN+rVV10 single point of a slab in our DFT code, 3 runs (15 to 57 atoms): 143 to 1,418 s each on 16 vCPUs (Intel Xeon)."]}